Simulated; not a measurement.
{"material": "amorphous Sr₅₁Si₄₉ oxynitride with 24% N", "family": "silicate, aluminate and oxynitride glasses", "design": {"Al": 0, "Mg": 0, "Sr": 51, "La": 0, "Y": 0, "Sc": 0, "Ta": 0, "Ti": 0, "nitrogen": 24}, "nominal_atomic_percent": {"Sr": 21.89, "Si": 21.03, "O": 43.39, "N": 13.7}, "method": "One small cell of this glass, which a learned potential quenched from the melt. r²SCAN in the DFT code relaxed the atoms without spin, in a cell whose volume the potential had set, and HSE06 was run on the result. A gap lies between a cell's highest filled and lowest empty levels at Γ, so tail and defect states count. The formation energy is from the elements' crystals and O₂ and N₂ molecules, with no correction. The quench is many orders of magnitude faster than any real melt's, and the glass has no hydrogen or pores, so a deposited film may be denser or lighter. This composition may crystallise, unmix or lose nitrogen when it is really melted.", "check_against_measurements": "None of these values has been checked against measurements.", "atoms_in_the_cell": {"N": 12, "O": 36, "Si": 18, "Sr": 18}, "shows_crystalline_order": false, "formation_energy_ev_per_atom": -2.638, "r2scan_gap_ev": 3.14, "hse06_gap_ev": 3.963, "relaxation": {"converged": true, "steps": 9, "energy_change_ev": -0.142, "largest_force_left_ev_per_angstrom": 0.028}, "structure_from_the_learned_potential": {"cubic_cell_side_angstrom": 10.818, "positions_angstrom": {"N": [[3.126, 0.929, 7.925], [7.074, 1.177, 7.429], [10.577, 8.84, 10.4], [2.537, 9.206, 9.265], [9.694, 0.344, 1.001], [2.29, 4.165, 9.921], [6.861, 9.171, 3.003], [8.465, 10.51, 9.237], [8.262, 8.64, 0.582], [4.88, 2.118, 5.942], [4.381, 3.7, 3.614], [2.762, 3.661, 7.138]], "O": [[1.005, 8.329, 3.704], [8.916, 7.178, 9.071], [6.743, 0.345, 4.84], [7.33, 6.547, 6.776], [2.918, 6.015, 3.317], [4.884, 6.484, 7.778], [5.532, 0.69, 2.387], [0.836, 0.849, 2.863], [10.001, 8.64, 5.542], [3.543, 2.154, 0.504], [4.378, 10.168, 4.216], [5.39, 8.791, 0.627], [10.116, 1.675, 6.14], [9.597, 6.936, 3.572], [1.613, 10.508, 0.655], [9.8, 6.183, 0.467], [6.616, 6.811, 1.92], [4.712, 7.853, 5.123], [8.68, 2.422, 9.148], [2.296, 1.717, 5.316], [2.884, 9.386, 6.425], [0.738, 10.283, 7.568], [5.382, 10.085, 6.668], [0.177, 4.06, 7.999], [2.048, 7.849, 0.718], [4.51, 5.358, 1.328], [1.937, 6.079, 8.117], [7.003, 3.262, 4.464], [0.871, 2.207, 0.504], [2.296, 3.986, 1.857], [7.009, 4.295, 0.964], [6.359, 1.415, 10.111], [6.586, 4.324, 8.038], [6.12, 6.218, 10.242], [5.463, 4.939, 5.729], [0.582, 6.297, 5.512]], "Si": [[1.76, 4.458, 8.328], [4.348, 9.3, 5.673], [5.45, 3.475, 4.874], [6.076, 5.592, 7.158], [7.595, 1.179, 9.058], [6.105, 5.604, 0.895], [3.618, 4.746, 2.606], [5.972, 0.811, 6.278], [3.208, 2.081, 6.627], [9.219, 10.026, 10.65], [5.955, 10.476, 3.541], [1.477, 9.073, 10.608], [2.267, 3.138, 0.395], [10.737, 7.471, 4.622], [6.744, 8.441, 1.458], [2.358, 10.213, 7.893], [9.404, 7.555, 10.576], [0.484, 0.777, 1.295]], "Sr": [[7.341, 2.194, 1.904], [7.157, 6.805, 4.38], [8.414, 4.748, 9.738], [4.738, 3.086, 9.094], [8.972, 10.503, 6.746], [3.525, 8.213, 2.657], [0.164, 7.63, 7.753], [0.717, 6.168, 2.031], [3.165, 6.11, 5.918], [9.42, 9.421, 2.881], [8.281, 3.198, 6.607], [0.947, 10.606, 5.086], [4.358, 0.032, 10.557], [3.302, 1.573, 3.063], [0.16, 1.714, 8.73], [0.684, 3.532, 5.559], [3.572, 6.688, 9.836], [6.719, 8.129, 8.765]]}}, "structure_relaxed_by_dft": {"cubic_cell_side_angstrom": 10.818, "positions_angstrom": {"N": [[3.094, 0.93, 7.92], [7.052, 1.198, 7.441], [10.575, 8.847, 10.39], [2.536, 9.207, 9.272], [9.703, 0.358, 0.959], [2.341, 4.147, 9.917], [6.891, 9.19, 2.999], [8.449, 10.51, 9.215], [8.256, 8.648, 0.555], [4.869, 2.117, 5.917], [4.486, 3.687, 3.546], [2.763, 3.673, 7.149]], "O": [[1.018, 8.297, 3.665], [8.924, 7.158, 9.076], [6.734, 0.314, 4.862], [7.287, 6.61, 6.737], [2.922, 5.976, 3.357], [4.875, 6.447, 7.79], [5.497, 0.666, 2.407], [0.81, 0.832, 2.866], [10.03, 8.686, 5.494], [3.582, 2.156, 0.518], [4.369, 10.151, 4.236], [5.408, 8.844, 0.611], [10.116, 1.627, 6.143], [9.615, 6.917, 3.583], [1.604, 10.503, 0.655], [9.793, 6.2, 0.499], [6.611, 6.85, 1.909], [4.696, 7.834, 5.136], [8.673, 2.425, 9.142], [2.283, 1.757, 5.318], [2.866, 9.354, 6.433], [0.73, 10.261, 7.571], [5.346, 10.084, 6.684], [0.19, 4.023, 8.014], [2.035, 7.841, 0.72], [4.492, 5.42, 1.326], [1.908, 6.074, 8.135], [7.045, 3.199, 4.489], [0.9, 2.207, 0.507], [2.322, 3.974, 1.876], [6.982, 4.341, 0.97], [6.381, 1.422, 10.144], [6.631, 4.368, 8.033], [6.091, 6.241, 10.227], [5.492, 4.924, 5.714], [0.579, 6.314, 5.527]], "Si": [[1.757, 4.453, 8.345], [4.329, 9.276, 5.689], [5.495, 3.458, 4.865], [6.086, 5.602, 7.141], [7.594, 1.187, 9.064], [6.085, 5.654, 0.888], [3.65, 4.745, 2.61], [5.952, 0.813, 6.292], [3.209, 2.098, 6.633], [9.214, 10.032, 10.626], [5.948, 10.463, 3.558], [1.476, 9.069, 10.61], [2.303, 3.132, 0.4], [10.749, 7.48, 4.617], [6.743, 8.471, 1.447], [2.344, 10.21, 7.898], [9.412, 7.552, 10.576], [0.488, 0.783, 1.292]], "Sr": [[7.198, 2.198, 1.804], [7.143, 6.827, 4.366], [8.434, 4.743, 9.76], [4.774, 3.143, 9.107], [8.927, 10.467, 6.719], [3.468, 8.183, 2.703], [0.169, 7.642, 7.751], [0.731, 6.131, 2.017], [3.171, 6.081, 5.961], [9.495, 9.384, 2.809], [8.305, 3.177, 6.627], [0.944, 10.654, 5.117], [4.343, 0.042, 10.536], [3.318, 1.581, 3.091], [0.145, 1.67, 8.734], [0.674, 3.54, 5.58], [3.543, 6.694, 9.834], [6.726, 8.113, 8.786]]}}, "run_times": ["a learned potential's quench at 7 K/ps in LAMMPS, 4 melts to a run, 4 runs (396 to 403 atoms): 2,720 to 3,176 s each on 4 vCPUs (AMD EPYC, Intel Xeon).", "a learned potential's quench of 6 small cells in LAMMPS (77 atoms): 210 s on 4 vCPUs (AMD EPYC).", "r²SCAN relaxation, 6 runs (77 to 84 atoms): 20 to 82 s each on 16 vCPUs (AMD EPYC).", "r²SCAN single point, 6 runs (77 to 84 atoms): 5 to 28 s each on 16 vCPUs (AMD EPYC, Intel Xeon).", "HSE06 single point, 6 runs (77 to 84 atoms): 13 to 31 s each on 16 vCPUs (AMD EPYC, Intel Xeon)."]}